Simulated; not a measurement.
{"reaction": "Mo(N(CH3)2)4 + cyclo[NHSiH2NHSiH2] → Mo(NHSiH2NHSiH2N(CH3)2)(N(CH3)2)3", "site": "cyclo[NHSiH2NHSiH2] stands for a silazane ring of two Si. The surface is silicon nitride.", "what": "Exchange, which opens the ring. It breaks Mo–N and Si–N, and makes Mo–N and Si–N.", "about": "In area-selective deposition, unwanted growth often starts at a few sites or flaws of the surface that should stay bare. This is one first reaction at such a site, of a precursor, a fragment of one, an inhibitor, a co-reactant or a by-product. The second reactant is a small molecule that stands for one site of a surface, and its other groups only cap the bonds that would go on into the solid. It's free in the gas, so it lacks the solid's stiffness, crowding and neighbouring sites, and a cap that bends round and binds can set a value or a trend. Each molecule is taken as a monomer, though some dimerise, as many of Al's do. The entropies and rates are those of two free molecules, so they don't give a chance of sticking to a surface. The reaction was listed by rule, so the same pair may react faster in another way, and its molecules may never have been made. A complex may be held by a cap, and needn't be the lowest. Formulas show which atoms were joined at the start, and no multiple bonds.", "method": {"program": "PySCF 2.15.1, in Gaussian basis sets with density fitting. Elements beyond Kr have scalar-relativistic core potentials, and lighter ones no relativity.", "search": "The learned potential OrbMol-v2 searched each molecule's shapes, conformers and spins. It sought the path from random guesses with the bonds half made, and by drawing the free molecules together, and followed each saddle down on both sides. Isomers of one complex are taken to interconvert freely.", "structures": "The lowest few forms of each molecule and the lowest path's saddles were relaxed in ωB97X-D3(BJ), in def2-TZVP with def2-SVP on C and H. So were that path's intermediates, and the reactants' complex and the deepest one where the potential binds them by over 34 kJ/mol, in one whole spin. That functional also gave the harmonic vibrations (by finite differences), the dipoles, the Mayer bond orders and the Hirshfeld charges, whose free atoms are spherical, spin-restricted Hartree–Fock ones.", "energies": "Single points on those structures in def2-TZVPD, with no counterpoise correction. ωB97M-V is the main method, and each molecule has the spin that is lowest in it. Open shells are unrestricted, and so is a singlet saddle, pair's complex or molecule with a partly filled d shell, where ωB97X-D3(BJ) finds that lower. Those states were tested for stability only in that functional, from which the others start. The d⁰ molecules of Cr, Ru and Os were tested too, unless a doubt says otherwise, but are taken as open shells only where all four functionals prefer that by 8 kJ/mol or more, since exact exchange favours it. Other singlet molecules are restricted and untested. r²SCAN has no exact exchange, and usually puts barriers too low. Spin–orbit coupling is left out, but for the levels of free O, OH and halogen atoms, which are from separate first-order PBE0 runs in our DFT code.", "thermal_terms": "Ideal gases at 1 bar, of rigid rotors with unscaled harmonic vibrations, each in one conformer. The entropy of modes under about 100 cm⁻¹ is damped by Grimme's formula. All the methods share these terms.", "rates": "Transition-state theory from the free reactants over each saddle, with Eckart's tunnelling. That is in series with their meeting, as hard spheres 5 Å across, and with the products' parting, by detailed balance with such a meeting (or for a single product, with its falling apart at kT/h). They're forward rates, in the limit of high pressure, with any complex in a steady state. An error of 10 kJ/mol changes one eightfold at 300 °C. The shared entropies' error can be tenfold too, and isn't in the spread."}, "known_errors": ["Against measurements on small molecules, ωB97M-V missed three of our five marks. Its reaction enthalpies are off by 7 kJ/mol on average (8%) in 27 cases with no transition metal, which passed, and by 20 (24%) in 14 with one, which missed. Its 16 rates of abstraction are off threefold on average, which passed. Its 12 other rates are off twentyfold, and their changes between like cases by 106%, which missed. The worst are its only two of transition metals: Ti(NMe2)4 with NH3 is ten million times too slow, for no known reason, and Fe(CO)4 with H2, which changes spin, 20,000 times too fast. Its 20 activation energies are off by 7 kJ/mol (42%), which missed. In that order CCSD(T), which lacks that Ti case, is off by 6%, 16%, elevenfold, eightfold and 21%. Four more cases have no calculated rate. Nearly all the rates are of silanes and germanes, and none is of Mo, W, Ru, Rh or Ir, nor of an exchange between centres, a silylation, an addition to an oxo or a transfer of O.", "In 47 random cases with a rate, most of them small, a separate search from other random starts gave one over ten times higher in 1 (2%), by 300,000 times, and over ten times lower in 2.", "DFT refines only the potential's lowest saddle for a stage, unless that fails. ", "No site's model was checked against a measurement on a surface. So a small difference between two sites may be chance."], "molecules": {"Mo(N(CH3)2)4": {"spin": "singlet", "reacting_bonds": ["Mo–N 1.93 Å, order 0.96"], "charges_e": ["Mo +0.64"], "dipole_D": 0.0, "symmetry_number": 4}, "cyclo[NHSiH2NHSiH2]": {"spin": "singlet", "reacting_bonds": ["Si–N 1.73 Å, order 1.05"], "charges_e": ["Si +0.42"], "dipole_D": 0.0, "symmetry_number": 4}, "Mo(NHSiH2NHSiH2N(CH3)2)(N(CH3)2)3": {"spin": "singlet", "other_spins_over_it_kJ_mol": {"triplet": {"ωB97M-V": 27.3, "PW6B95-D3(BJ)": 24.3, "PBE0-D3(BJ)": 26.1, "r²SCAN-D4": 23.0}}, "reacting_bonds": ["Mo–N 1.97 Å, order 0.88", "Si–N 1.72 Å, order 1.07"], "charges_e": ["Mo +0.66", "Si +0.39"], "dipole_D": 1.09, "symmetry_number": 1}}, "the_parted_bond_in_the_product": "Mo–N 4.68 Å, order 0.00", "reaction_enthalpy_at_298_K_kJ_mol": {"ωB97M-V": -100.1, "PW6B95-D3(BJ)": -93.1, "PBE0-D3(BJ)": -100.0, "r²SCAN-D4": -97.7, "range": "7.0 kJ/mol, 7% of their mean size", "signs": "agree"}, "of_which_zero_point_kJ_mol": 8.5, "reaction_entropy_at_298_K_J_mol_K": -160.4, "ωB97M-V_reaction_free_energy_at_1_bar_kJ_mol": {"100 °C": -39.2, "200 °C": -21.8, "300 °C": -4.4, "400 °C": 13.1}, "paths": [{"whole_spin": "singlet", "tries": 311, "path": "The lowest found. A lower one may exist.", "stages": [{"saddle_between": "the reactants' complex and an intermediate with both the old and the new bonds, by descents in DFT", "imaginary_mode_cm-1": "36i", "enthalpy_over_the_free_reactants_at_298_K_kJ_mol": {"ωB97M-V": -5.1, "PW6B95-D3(BJ)": -6.8, "PBE0-D3(BJ)": -4.8, "r²SCAN-D4": -1.8, "range": "5.0 kJ/mol, of values near zero", "signs": "too near zero to tell"}, "of_which_zero_point_kJ_mol": 11.8, "entropy_at_298_K_J_mol_K": -196.4, "parting": ["Mo–N 2.05 Å, order 0.62", "Si–N 1.75 Å, order 0.98"], "forming": ["Mo–N 3.39 Å, order 0.05", "Si–N 2.18 Å, order 0.38"], "charge_on_the_first_reactants_atoms_e": 0.27, "structure_Å": "Mo 0.00 0.00 0.00; C 0.02 -2.05 -2.15; H 1.07 -2.07 -1.80; H 0.03 -1.82 -3.23; H -0.40 -3.06 -2.02; N -0.73 -1.05 -1.40; C -2.15 -1.08 -1.75; H -2.30 -0.83 -2.81; H -2.59 -2.08 -1.58; H -2.70 -0.35 -1.14; C 2.43 1.62 0.29; H 2.37 2.62 -0.18; H 3.50 1.37 0.44; H 1.97 1.67 1.29; N 1.75 0.62 -0.53; C 2.18 0.72 -1.92; H 1.62 0.01 -2.55; H 3.26 0.49 -2.02; H 2.02 1.73 -2.33; C 0.39 -2.57 1.30; H -0.14 -3.16 0.53; H 1.42 -2.40 0.95; H 0.45 -3.18 2.22; N -0.29 -1.30 1.57; C -1.72 -1.53 1.77; H -1.89 -2.12 2.70; H -2.25 -0.57 1.88; H -2.17 -2.09 0.93; C -1.45 2.27 -1.27; H -0.85 3.17 -1.47; H -2.51 2.58 -1.21; H -1.34 1.58 -2.12; N -1.04 1.61 -0.03; C -1.09 2.51 1.11; H -0.52 3.45 0.92; H -0.67 2.02 2.00; H -2.13 2.79 1.34; N 2.01 -0.32 2.72; H 2.37 -0.68 1.85; Si 0.44 -0.52 3.47; H -0.04 -1.85 3.95; H -0.69 0.44 3.31; N 1.29 0.17 4.91; H 0.90 0.61 5.72; Si 2.77 0.37 4.10; H 3.96 -0.40 4.61; H 3.26 1.77 3.92"}, {"no_saddle_in_DFT": "The potential has one between an intermediate with both the old and the new bonds and the product. DFT converged no saddle from it.", "electronic_energy_of_the_potentials_saddle_over_the_free_reactants_kJ_mol": {"ωB97M-V": -55.7, "PW6B95-D3(BJ)": -56.2, "PBE0-D3(BJ)": -49.2, "r²SCAN-D4": -46.0, "range": "10.2 kJ/mol, 20% of their mean size", "signs": "agree"}}], "lowest_complexes_found": [{"what": "an intermediate with both the old and the new bonds", "enthalpy_over_the_free_reactants_at_298_K_kJ_mol": {"ωB97M-V": -45.4, "PW6B95-D3(BJ)": -45.7, "PBE0-D3(BJ)": -40.3, "r²SCAN-D4": -34.7, "range": "11.0 kJ/mol, 26% of their mean size", "signs": "agree"}, "entropy_at_298_K_J_mol_K": -212.0, "parting": ["Mo–N 2.22 Å, order 0.44", "Si–N 2.00 Å, order 0.63"], "forming": ["Mo–N 2.23 Å, order 0.46", "Si–N 1.85 Å, order 0.76"], "charge_on_the_first_reactants_atoms_e": 0.28}, {"what": "an intermediate that of the reacting bonds has only the old Mo–N and the old Si–N and the new Si–N, off the path that was found", "enthalpy_over_the_free_reactants_at_298_K_kJ_mol": {"ωB97M-V": -43.5, "PW6B95-D3(BJ)": -48.6, "PBE0-D3(BJ)": -35.0, "r²SCAN-D4": -38.1, "range": "13.6 kJ/mol, 33% of their mean size", "signs": "agree"}, "entropy_at_298_K_J_mol_K": -213.2, "parting": ["Mo–N 2.34 Å, order 0.27", "Si–N 1.79 Å, order 0.94"], "forming": ["Mo–N 2.50 Å, order 0.24", "Si–N 1.80 Å, order 0.88"], "other_bonds_between_the_two": ["Mo–Si 2.70 Å, order 0.27", "Mo–H 1.87 Å, order 0.46"], "charge_on_the_first_reactants_atoms_e": 0.14}]}], "rates": {"°C": [100, 200, 300, 400], "log10_rate_constant_cm3_per_molecule_and_s": {"ωB97M-V": [-15.9, -15.9, -15.8, -15.7], "PW6B95-D3(BJ)": [-15.7, -15.7, -15.6, -15.5], "PBE0-D3(BJ)": [-16.0, -15.9, -15.8, -15.7], "r²SCAN-D4": [-16.4, -16.2, -16.1, -15.9], "range": [0.7, 0.5, 0.5, 0.4]}, "ωB97M-V_log10_chance_per_collision": [-6.4, -6.3, -6.3, -6.2], "ωB97M-V_limited_at_300_°C_by": "a saddle", "ωB97M-V_tunnelling_factor_at_the_highest_saddle": [1.0, 1.0, 1.0, 1.0]}, "doubts": ["Some of these results are doubtful; see the notes after them."], "notes_on_the_results": {"doubts": ["cyclo[NHSiH2NHSiH2] has an imaginary mode, of 164i cm⁻¹, which is counted as real. A lower structure may lie near.", "On the potential the singlet saddle's descent towards the products stops in a strained form, about 41 kJ/mol over them. The way between the two wasn't sought, so the barrier may be higher.", "A stage of the singlet path has no saddle in DFT, and its rate takes that stage to be no bottleneck.", "Its highest saddle lies below the free reactants in electronic energy, where transition-state theory overstates the rate. No barrier was sought on the way into the complex before it."]}, "run_times": ["search over shapes, conformers and spins, with the learned potential OrbMol-v2, 2 runs (37 to 47 atoms): 236 to 622 s each on 16 vCPUs (AMD EPYC).", "ωB97X-D3(BJ) relaxations and vibrations, and single points in four functionals, in PySCF (37 atoms): 9,004 s on 16 vCPUs (AMD EPYC).", "search over shapes, conformers and spins, with the learned potential OrbMol-v2 (10 atoms): 28 s on 4 vCPUs (AMD EPYC).", "ωB97X-D3(BJ) relaxations and vibrations, and single points in four functionals, in PySCF (10 atoms): 187 s on 8 vCPUs (AMD EPYC).", "ωB97X-D3(BJ) relaxations and vibrations, and single points in four functionals, in PySCF (47 atoms): 21,158 s on 32 vCPUs (AMD EPYC).", "search for a reaction's path, with the learned potential OrbMol-v2 (47 atoms): 4,402 s on 16 vCPUs (AMD EPYC).", "ωB97X-D3(BJ) saddle search and vibrations, and single points in four functionals, in PySCF, 2 runs (47 atoms): 38,694 to 44,582 s each on 32 vCPUs (AMD EPYC).", "ωB97X-D3(BJ) relaxation of a complex, its vibrations, and single points in four functionals, in PySCF, 2 runs (47 atoms): 26,868 to 27,425 s each on 32 vCPUs (AMD EPYC).", "search for a reaction's path, with the learned potential OrbMol-v2 (47 atoms): 3,940 s on 32 vCPUs (AMD EPYC)."]}